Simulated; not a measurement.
{"what": "One Ar atom of 35 eV hits bare MgO(100), along the normal, as an ion from a plasma would", "aimed_at": "a point 0.1 Å from the highest Mg atom", "series": "Other records change one of the energy, the projectile, the angle, the aim and the surface.", "method": "Born–Oppenheimer dynamics on r²SCAN forces from plane-wave PAW DFT in VASP, at a cutoff of 400 eV, with the PAW files Mg_pv, O_GW_new and Ar_GW, the Γ point, Gaussian smearing of 0.08 eV and no dipole correction. Our script moved the atoms by velocity Verlet, with a varying time step. The slab was relaxed in r²SCAN, to forces of 0.03 eV/Å, and starts at rest, with no thermal or zero-point motion. The Ar arrives as a neutral atom with 35 eV far from the surface, and stands for an ion that has been neutralised on its way in. The atoms at the slab's back are on weak springs, with friction and a mass of at least 16 daltons, so that they take up the shock as a deep solid would. Atoms over 4.7 Å to the side of the first contact have a weaker friction, which takes up what would have spread sideways, unless the projectile has touched them or they're off their sites. Spin-polarised states are tried as atoms come loose. They're also tried every 70 steps while a bond is broken. If a trial's state is lower, and the atom or group that gains the moment is loose, that gets the difference back as motion, having been pulled back by too high a state. Otherwise the difference is lost. Whatever comes clear of the slab is taken out of the cell, and its energy is corrected for the rest of its way by calculating it and the slab apart. The run ends 60 fs after the last atom had 1 eV or was on its way out, or at a limit of time or steps. It goes on for up to 510 fs after the hardest collision while a halogen, or a projectile heavier than He, is driven in and most of the energy is potential, since it may then rebound. If a bond has changed, an atom other than H is over 2 Å from its place, or the slab has gained or lost an atom, it's then relaxed with its back held, which is a sudden quench.", "surface": "The slab was cut from the bulk crystal, with 3 planes, of which the lowest is held. Its back is bare and relaxed. For this impact it was thickened by 6.2 Å of its crystal. The cell is Mg₉₆O₉₆, over 141 Å², and 10.5 Å thick. Here only 32 atoms count as its back, and the rest are free.", "known_errors": "This is one trajectory, and no yield or mean. The first collision changes smoothly with the aim and the energy, but what leaves and what damage stays can change wholly with a shift of a few tenths of an Å, as a real surface's vibrations would bring. The surface is undamaged, where one under a plasma is soon disordered. The electrons stay in their ground state, so an ion's neutralisation energy and any heating of the electrons are left out. The usual cells' sizes and frictions were tested with the learned potential NEP89 and a ZBL repulsion, on 780 impacts of Ar at 25 to 75 eV on 13 surfaces, against cells of about 800 to 1,500 atoms, which for the amorphous ones were wider but no deeper. The projectile's fate was the same in 97%, and the energy that it kept differed by a mean 0.4% of the impact's. Where either cell lost an atom off its top, both lost as many in about 70%. The counts of broken bonds differed by 28% of their mean. This sort of impact hasn't been checked against measurements.", "doubts": ["Some of these results are doubtful; see the notes after them."], "depths": "Depths count down from the host's top, which is the highest atom of its own elements in the slab at rest, outside any loose molecule, and are negative above that. Bonds are judged by distance.", "first_atoms_near_the_line_of_flight_in_r²SCAN": [{"atom": "Mg", "depth_Å": 0.04, "off_the_line_by_Å": 0.1, "bonded_to": "5 O", "its_shortest_bond_Å": 2.06, "Bader_charge_e": 1.73}, {"atom": "O", "depth_Å": 2.11, "off_the_line_by_Å": 0.09, "bonded_to": "6 Mg", "its_shortest_bond_Å": 2.06, "Bader_charge_e": -1.73}, {"atom": "Mg", "depth_Å": 4.2, "off_the_line_by_Å": 0.1, "bonded_to": "6 O", "its_shortest_bond_Å": 2.09, "Bader_charge_e": 1.73}, {"atom": "O", "depth_Å": 6.3, "off_the_line_by_Å": 0.09, "bonded_to": "6 Mg", "its_shortest_bond_Å": 2.09, "Bader_charge_e": -1.73}], "outcome_in_r²SCAN": "The Ar is reflected, and keeps 3.23 eV (9.2% of its energy). Nothing else leaves within 238 fs. No bond is left broken or new.", "the_trajectory_in_r²SCAN": {"fs": 238, "steps": 118, "the_projectile's_greatest_depth_Å": -0.81, "its_closest_approaches_Å": {"Mg": 1.43, "O": 2.26}, "what_came_clear": [{"what": "Ar", "through": "the top", "clear_after_fs": 178, "kinetic_energy_far_away_eV": 3.23, "degrees_from_the_normal": 6, "turned_by_degrees": 174, "cost_of_the_rest_of_its_way_when_taken_out_eV": 0.01}], "greatest_kinetic_energy_of_one_of_the_slab's_atoms_eV": {"Mg": {"in_the_trajectory": 19.7, "from_a_head-on_collision_of_two_free_atoms": 32.93}, "O": {"in_the_trajectory": 16.5, "from_a_head-on_collision_of_two_free_atoms": 28.59}}, "where_the_energy_is_at_the_end_eV": {"the_motion_of_all_that_left": 3.23, "the_motion_of_all_that_stayed": 10.35, "potential_energy": 9.98, "taken_up_by_friction": 12.44, "lost_by_the_total's_error": -0.99}, "some_steps": {"columns": ["fs", "the projectile's depth, Å", "its kinetic energy, eV", "its nearest atom, Å", "the slab's kinetic energy, eV", "the potential energy, eV"], "rows": [[1.0, -4.02, 35.03, "Mg 4.06", 0.0, -0.03], [6.0, -3.37, 35.07, "Mg 3.41", 0.0, -0.05], [11.0, -2.72, 35.03, "Mg 2.76", 0.0, 0.0], [16.0, -2.07, 34.13, "Mg 2.11", 0.01, 0.91], [21.3, -1.43, 23.69, "Mg 1.53", 1.28, 10.07], [23.7, -1.2, 12.09, "Mg 1.43", 7.51, 15.62], [45.4, -0.81, 0.05, "Mg 2.25", 15.51, 19.73], [79.0, -1.39, 1.96, "Mg 2.31", 12.41, 18.6], [97.8, -2.04, 2.91, "Mg 2.60", 12.66, 16.0], [113.9, -2.66, 3.23, "Mg 2.70", 14.75, 12.37], [149.0, -4.06, 3.28, "Mg 3.37", 11.27, 13.0], [166.3, -4.74, 3.26, "Mg 4.01", 9.56, 13.92], [208.3, null, null, null, 10.31, 11.15]]}}, "the_hardest_collision": {"about": "The step with the greatest force on the projectile, before anything had left. Its potential energy counts from the slab at rest and the projectile far away, and is a single point in each method on r²SCAN's structures.", "fs": 23.7, "depth_Å": -1.2, "nearest_atom": "Mg", "distance_Å": 1.43, "r²SCAN_force_eV_per_Å": 59.2, "the_projectile's_kinetic_energy_eV": 12.09, "potential_energy_eV": {"r²SCAN": 15.62, "r²SCAN+rVV10": 15.45, "PBEsol": 14.98, "RPBE": 16.22}, "the_methods'_spread": "1.24 eV, which is 4% of the impact's energy"}, "starting_structure": {"about": "36 atoms at and beneath the first contact, relaxed in r²SCAN. All places are in Cartesian Å, with x and y from the aim, and z from the host's top. The line of flight crosses x = y = 0 at z = -0.04.", "cell": [[11.866, 0.0, 0.0], [0.0, 11.866, 0.0], [0.0, 0.0, 24.5]], "r²SCAN_gap_on_these_k-points_eV": 4.3, "atoms": ["O 1.40 1.46 0.00", "O 1.40 -1.51 0.00", "O -1.57 1.46 0.00", "O -1.57 -1.51 0.00", "O 4.37 1.46 0.00", "O 4.37 -1.51 0.00", "O 1.40 4.42 0.00", "O 1.40 -4.48 0.00", "O -1.57 4.42 0.00", "O -1.57 -4.48 0.00", "Mg -0.09 -0.03 -0.04", "Mg 2.87 -0.03 -0.04", "Mg -0.09 2.93 -0.04", "Mg -0.09 -3.00 -0.04", "Mg -3.06 -0.03 -0.04", "Mg 2.87 2.93 -0.04", "Mg 2.87 -3.00 -0.04", "Mg -3.06 2.93 -0.04", "Mg -3.06 -3.00 -0.04", "Mg 1.39 1.45 -2.10", "Mg 1.39 -1.52 -2.10", "Mg -1.57 1.45 -2.10", "Mg -1.57 -1.52 -2.10", "O -0.09 -0.03 -2.11", "O 2.88 -0.03 -2.11", "O -0.09 2.94 -2.11", "O -0.09 -3.00 -2.11", "O -3.05 -0.03 -2.11", "O 2.88 2.94 -2.11", "O 2.88 -3.00 -2.11", "O -3.05 2.94 -2.11", "Mg -0.09 -0.03 -4.20", "O 1.40 1.46 -4.19", "O 1.40 -1.51 -4.19", "O -1.57 1.46 -4.19", "O -1.57 -1.51 -4.19"]}, "notes_on_the_results": {"doubts": ["The total energy rose by up to 0.99 eV (3% of the impact's energy)."]}, "run_times": ["r²SCAN relaxation in VASP (192 atoms): 1,976 s on 32 vCPUs (AMD EPYC).", "single points of a free atom or molecule in VASP, in several spin states (r²SCAN) (1 atoms): 32 s on 16 vCPUs (AMD EPYC).", "a leg of a r²SCAN trajectory in VASP, 3 runs (193 atoms): 2,111 to 7,370 s each on 32 vCPUs (Intel Xeon).", "single points in VASP (r²SCAN, r²SCAN+rVV10, PBEsol, RPBE), 2 runs (192 to 193 atoms): 568 to 692 s each on 32 vCPUs (AMD EPYC, Intel Xeon).", "single points of a free atom or molecule in VASP, in several spin states (r²SCAN, r²SCAN+rVV10, PBEsol, RPBE) (1 atoms): 54 s on 16 vCPUs (AMD EPYC).", "r²SCAN single point in VASP, with Bader's charges by critic2 (192 atoms): 339 s on 32 vCPUs (AMD EPYC)."]}